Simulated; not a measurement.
{"property": "local vibrational modes of a defect", "host": "4H-SiC", "formula": "SiC", "defect": "Mg on a site of Si paired with vanadium (V, which isn't a vacancy) on a site of Si", "symbol": "Mg_Si–V_Si", "charge": "0", "space_group_of_the_host": "P6_3mc", "series": ["Local modes of Mg on a site of Si paired with another defect, in 4H-SiC", "Local modes of Mg_Si–V_Si in 4H-SiC, by charge", "Local modes of Mg_Si–V_Si(0) across hosts"], "method": "Every value is calculated by DFT, and not measured, in the plane-wave PAW program VASP 6.6.1, and is in the meta-GGA r²SCAN unless it's under another method's name. The cell has 160 sites, on the lattice of r²SCAN in our DFT code, with one mean-value k-point, a cutoff of 500 eV and the PAW files C_GW_new, Mg, Si and V_sv_GW. Each run began with a rough one in PBEsol. The form and spin that it starts from were the lowest at this charge in HSE06, in a search of many sites, shapes and spins in our DFT code, on an earlier build, in which this charge is stable for some Fermi levels. That leaves out states whose carrier spreads into the host's bands. Such a search misses a lower form in about 4% of cases. r²SCAN relaxed that start, and moved the light atom (Mg#1) by ±0.02 Å along three axes. The other force constants began as the perfect supercell's in r²SCAN, with guessed springs for new bonds. Those that a local mode needs were then calculated, by further moves along it, until at least 95% of it lay along calculated moves. That analysis is by our own code. To compare methods, r²SCAN, the screened hybrid HSE06 and the GGAs PBEsol and RPBE were each set to relax the defect in a cell of 96 sites with one k-point, and to move it there along the highest of those modes, up to three (only the highest of a degenerate set), allowing for a small change in their shape. All keep that one lattice. Each method's own would change its values. There is no dispersion term, spin–orbit coupling, temperature or zero-point expansion of the lattice.", "lab_check": "For modes of heavier atoms, r²SCAN passed a check against 45 measured lines in semiconductors, with none in an oxide. It found no mode for one. Its harmonic values of the rest were 2.0% off on average and 9% at worst, and its changes between defects in one host were 8% off, with the right sign in 269 of the 270 that were over 3%. HSE06 was about 2% off, and PBEsol and RPBE 3 to 4% too low. Over both H and heavier atoms, 45 isotope shifts were 4.6% off. Most of the measured lines were read in abstracts, reviews and tables, and no mode in a gap of the host's bands was among them.", "known_error": "Most defects' modes in such crystals differ by under 3% between this cell and a smaller one. But among those for which the smaller was given up, as here, they differed by up to 15%, and no cell larger than this one was tried. Harder PAW files at 950 eV changed 115 defects' modes by 0.5% on average and 7% at most. Moving every atom changed three defects' by at most 0.2%. A mode near a band's edge can count as local in one cell and not in another, and one can be missed if it's weakly localised, above all in a gap, or if it lies mostly on a displaced neighbour. Under 1,000 cm⁻¹ HSE06's values, which come from its forces, are now and then rough. ", "definitions": "A local mode here lies outside the perfect crystal's phonon bands (over 1% above their top, or in a gap and 2.5% clear of them), and has at least 30% of its kinetic energy on the light atoms and their neighbours. The defect's other atoms may have modes of their own, which are given apart, and only where they were calculated and lie over 2% above the bands. The point group is that of the atoms within about 3 Å of the defect, to 0.05 Å. Modes that it makes degenerate are given as one, at their mean, since the cell's shape and its k-points can split them, and can lower the point group too. Wavenumbers are harmonic unless they're called anharmonic, and are for each element's commonest isotope. Whether a mode shows in infrared absorption or Raman scattering isn't calculated. A light atom's force constants and own wavenumbers are with every other atom held, along its three principal axes, and aren't lines of a spectrum. Its quartiles are those of the wavenumbers among which its kinetic energy along that axis is shared once all atoms move. Inside the host's bands these are rough, since they rest mostly on the perfect crystal's force constants, and are no sharp lines. A small v is a vacancy.", "notes": ["In r²SCAN an empty level lies only 0.24 eV above a filled one of the same spin, which can soften its modes too much.", "A smaller cell, of 96 sites, was tried first and given up. A light atom's bond came out 1.4% off the search's.", "HSE06 has no value for a mode that may mix strongly with others in that method, or that it found unstable.", "PBEsol has no value for a mode that may mix strongly with others in that method, or that it found unstable."], "structure_in_r²SCAN": {"shape": "One V lies on a 4-fold site of Si, with 4 C at 1.83 to 1.94 Å. One Mg lies on a 4-fold site of Si, with 4 C at 2.06 to 2.14 Å. Those two atoms are 3.09 Å apart.", "point_group": "Cs", "atoms_Å": {"Mg#1": "0.000 0.000 0.000", "C#2": "-1.704 -0.941 -0.673", "C#3": "1.732 -0.942 -0.678", "C#4": "0.014 2.024 -0.677", "C#5": "0.009 0.032 2.136", "V#6": "0.008 -1.751 2.544", "Si#7": "1.558 -2.632 -0.009", "Si#8": "0.013 1.831 -2.516", "Si#9": "-1.549 2.695 0.026", "Si#10": "1.569 2.712 0.022", "C#11": "-1.583 -2.650 1.894"}, "largest_force_left_eV/Å": 0.01}, "electrons_in_r²SCAN": {"net_spin_μB": 1, "moments_in_the_atoms'_spheres_μB": {"C#3": 0.11, "C#4": 0.23}, "least_gap_within_one_spin_at_the_k_point_eV": 0.24, "energies_of_other_net_spins_above_it_unrelaxed_with_96_sites_and_one_k_point_eV": {"3 μB": 1.59}}, "top_of_the_host's_phonon_bands_in_r²SCAN": "956 cm⁻¹, from the force constants of a perfect cell of 160 sites. Those lack the long-range field of the longest longitudinal optical waves, which may lie higher, or in a gap. Without that field a gap among the optical bands can also close, and a mode in it then isn't listed.", "local_modes": [{"r²SCAN_wavenumber_cm⁻¹": 705, "degeneracy": 1, "lies": "in the gap between the host's phonon bands, from 627 to 740 cm⁻¹", "motion": "It's mostly a motion of other atoms, with under a tenth of its kinetic energy on Mg#1.", "shares_of_its_kinetic_energy": {"C#2": 0.41, "C#11": 0.18, "Mg#1": 0.06, "V#6": 0.02}, "moves_for_a_longest_of_1": {"Mg#1": "0.23 0.11 0.06", "C#2": "-0.78 -0.50 -0.37", "C#3": "-0.12 0.08 0.06", "C#4": "-0.03 -0.08 0.02", "C#5": "-0.06 0.03 0.02", "V#6": "-0.10 -0.03 -0.04", "C#11": "0.44 0.49 -0.02"}, "changes_of_bonds_with_those_moves": {"Mg#1–C#2": 1.26, "Mg#1–C#3": -0.27, "Mg#1–C#4": -0.17}, "isotopes_in_r²SCAN": [{"change": "²⁶Mg in place of ²⁴Mg at Mg#1", "wavenumber_cm⁻¹": 703, "shift_cm⁻¹": -1.5}, {"change": "¹³C in place of ¹²C at C#2", "wavenumber_cm⁻¹": 691, "shift_cm⁻¹": -13.9}], "by_method_with_96_sites_and_one_k_point_cm⁻¹": {"r²SCAN": 688, "HSE06": 702, "RPBE": 674}, "methods'_range_as_%_of_their_mean": 4.0}, {"r²SCAN_wavenumber_cm⁻¹": 682, "degeneracy": 1, "lies": "in the gap between the host's phonon bands, from 627 to 740 cm⁻¹", "motion": "It's mostly a motion of other atoms, with under a tenth of its kinetic energy on Mg#1.", "shares_of_its_kinetic_energy": {"C#3": 0.55, "Si#7": 0.06, "Mg#1": 0.03}, "moves_for_a_longest_of_1": {"Mg#1": "-0.14 0.08 0.07", "C#2": "-0.11 -0.10 -0.06", "C#3": "0.77 -0.53 -0.35", "C#4": "0.02 0.05 -0.02", "C#5": "0.01 0.03 0.09", "Si#7": "-0.05 0.21 -0.03", "Si#8": "-0.01 -0.04 -0.05"}, "changes_of_bonds_with_those_moves": {"Mg#1–C#3": 1.17}, "isotopes_in_r²SCAN": [{"change": "²⁶Mg in place of ²⁴Mg at Mg#1", "wavenumber_cm⁻¹": 682, "shift_cm⁻¹": -0.9}, {"change": "¹³C in place of ¹²C at C#3", "wavenumber_cm⁻¹": 668, "shift_cm⁻¹": -14.7}], "by_method_with_96_sites_and_one_k_point_cm⁻¹": {"r²SCAN": 711, "HSE06": 709, "PBEsol": 696, "RPBE": 703}, "methods'_range_as_%_of_their_mean": 2.1}, {"r²SCAN_wavenumber_cm⁻¹": 653, "degeneracy": 1, "lies": "in the gap between the host's phonon bands, from 627 to 740 cm⁻¹", "motion": "It's mostly a motion of other atoms, with under a tenth of its kinetic energy on Mg#1.", "shares_of_its_kinetic_energy": {"C#4": 0.56, "Si#9": 0.08, "Si#8": 0.07, "Si#10": 0.06, "C#5": 0.04, "Mg#1": 0.03}, "moves_for_a_longest_of_1": {"Mg#1": "-0.01 -0.16 0.01", "C#3": "-0.03 0.04 0.02", "C#4": "-0.04 0.94 -0.34", "C#5": "0.00 0.02 0.25", "Si#8": "0.01 -0.08 0.22", "Si#9": "0.17 -0.17 -0.04", "Si#10": "-0.15 -0.16 -0.04"}, "changes_of_bonds_with_those_moves": {"Mg#1–C#3": -0.1, "Mg#1–C#4": 1.15, "Mg#1–C#5": 0.25}, "isotopes_in_r²SCAN": [{"change": "²⁶Mg in place of ²⁴Mg at Mg#1", "wavenumber_cm⁻¹": 652, "shift_cm⁻¹": -0.7}, {"change": "¹³C in place of ¹²C at C#4", "no_value": "It then mixes with other modes, or no longer counts as local."}], "by_method_with_96_sites_and_one_k_point_cm⁻¹": {"r²SCAN": 659, "PBEsol": 652, "RPBE": 660}, "methods'_range_as_%_of_their_mean": 1.2}], "light_atoms_in_r²SCAN": [{"atom": "Mg#1", "neighbours_Å": {"C#2": 2.059, "C#3": 2.085, "C#4": 2.134, "C#5": 2.136}, "principal_axes": [{"axis": "-0.88 -0.44 -0.21", "force_constant_eV/Å²": 13.5, "own_wavenumber_cm⁻¹": 391, "quartiles_cm⁻¹": [240, 310, 430]}, {"axis": "-0.38 0.35 0.86", "force_constant_eV/Å²": 10.7, "own_wavenumber_cm⁻¹": 349, "quartiles_cm⁻¹": [230, 270, 390]}, {"axis": "0.30 -0.83 0.47", "force_constant_eV/Å²": 9.72, "own_wavenumber_cm⁻¹": 332, "quartiles_cm⁻¹": [240, 280, 350]}]}], "bonds_by_method_with_96_sites_and_one_k_point_Å": {"mean from Mg#1 to C#2, C#3, C#4 and C#5": {"r²SCAN": 2.099, "HSE06": 2.106, "PBEsol": 2.1, "RPBE": 2.098}}, "host_crystal": {"primitive_cell_Å": ["3.0779 0.0000 0.0000", "-1.5390 2.6655 0.0000", "0.0000 0.0000 10.0772"], "supercell_matrices": {"160 sites": [[0, 4, 0], [2, -1, -1], [-5, -2, 0]], "96 sites": [[4, 2, 0], [-2, 2, 0], [1, 2, 1]]}}, "run_times": ["r²SCAN relaxation, force constants and local modes, in VASP, in the small cell (96 atoms): 11,916 s on 16 vCPUs (Intel Xeon).", "r²SCAN relaxation, force constants and local modes, in VASP, in the main cell (160 atoms): 15,711 s on 16 vCPUs (Intel Xeon).", "r²SCAN relaxation and displacements, in VASP, in the small cell (96 atoms): 3,473 s on 16 vCPUs (AMD EPYC).", "HSE06 relaxation and displacements, in VASP, in the small cell (96 atoms): 4,718 s on 32 vCPUs (AMD EPYC).", "PBEsol relaxation and displacements, in VASP, in the small cell (96 atoms): 748 s on 16 vCPUs (AMD EPYC).", "RPBE relaxation and displacements, in VASP, in the small cell (96 atoms): 1,196 s on 16 vCPUs (AMD EPYC).", "r²SCAN single point at another spin, in VASP, in the small cell (96 atoms): 144 s on 16 vCPUs (AMD EPYC)."]}